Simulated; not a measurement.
{"conductor": "Cu (fcc)", "boundary": "Σ9 (111)/(-1-15)[1-10] asymmetric tilt boundary", "disorientation_deg": 38.9, "guest": "H", "method": "Landauer transmission from plane-wave DFT, on a structure relaxed in r²SCAN.", "no_result": [{"guests_per_nm2": 1.0, "no_result": "In the relaxation a grain distorted to its middle."}, {"guests_per_nm2": 3.01, "no_result": "In the relaxation a grain distorted to its middle."}], "run_times": ["r²SCAN relaxation between two leads, in the DFT code (110 atoms): 19 s on one H200.", "r²SCAN relaxation of a bicrystal and its third vector, in the DFT code, 2 runs (216 to 217 atoms): 83 to 831 s each on 32 vCPUs (AMD EPYC 9755, Intel Xeon).", "r²SCAN relaxation of a bicrystal and its third vector, in the DFT code, 2 runs (72 to 73 atoms): 59 to 154 s each on 16 vCPUs (AMD EPYC, AMD EPYC 9755)."]}